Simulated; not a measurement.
{"formula": "Ra2NCl", "space_group": "R-3m", "property": "band gap", "method": {"name": "HSE06, without phonons or spin–orbit coupling, but for the values that name the coupling", "program": "dft", "known_error": "In our tests on 150 semiconductors to which it gave 1 to 4 eV, HSE06 missed the measured gap by 0.3 eV on average, and was up to about 1 eV too narrow in ionic ones."}, "notes": ["The change that spin–orbit coupling makes to the gap is from HSE06 made self-consistent with it.", "In our tests on 16 gaps under 4 eV, HSE06 with the coupling was 0.2 eV narrower than measured on average, and it can be 1 eV narrower in an ionic crystal.", "Coordinates of k are in the reciprocal axes of the conventional cell.", "The remaining notes are on the crystal's structure and ground state.", "Nearly all the compounds of Ra from which the hull is built are copies of like elements' compounds, so a missing competing phase is likelier than usual."], "structure": {"cell": {"a": 4.188, "c": 23.66}, "sites": [["Ra", "6c", 0, 0, 0.2685], ["N", "3a", 0, 0, 0], ["Cl", "3b", 0, 0, 0.5]], "relaxed_in": "r²SCAN+rVV10", "starting_structure": "a guess, made by putting other elements into another crystal's structure, with its cell estimated from like compounds, by learned potentials and a fit to DFT's volumes"}, "values": {"band_gap_eV": 1.67, "gap_type": "indirect", "valence_top_at": "zone-boundary point k = (0, 0.5, 1)", "conduction_bottom_at": "Γ", "least_direct_gap_eV": 1.81, "least_direct_gap_at": "zone-boundary point k = (0, 0.5, 1)", "band_gap_with_spin_orbit_eV": 1.59, "least_direct_gap_with_spin_orbit_eV": 1.74}, "ground_state": {"method": "r²SCAN+rVV10", "program": "dft", "energy_above_hull_meV_per_atom": 0, "band_gap_eV": 1.12, "band_gap_with_spin_orbit_eV": 1.05, "magnetic_order": "none"}, "run_times": {"this_property": ["HSE06 single point with band energies (4 atoms, 196 k-points, bands at 2 k-points): 22 s on 16 vCPUs (AMD EPYC).", "HSE06 single point (4 atoms, 32 k-points): 5 s on 16 vCPUs (AMD EPYC).", "HSE06+SOC single point (4 atoms, 32 k-points): 1.7 min on 16 vCPUs (AMD EPYC).", "Together these used 34 vCPU-minutes."]}}